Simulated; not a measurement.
{"material": "P-3m1 Co₂AlSi₂(01-11) on P-4m2 Si₃Ge(112) [diamond structure (110)]", "family": "metals on semiconductors and insulators", "design": {"substrate": "Si3Ge", "film": "Co2AlSi2", "fit": 1}, "method": "One abrupt interface between two stoichiometric slabs in vacuum, at 0 K, with the film strained to the substrate. Indices are on the axes of each space group's standard setting. Each crystal was relaxed beforehand in r²SCAN+rVV10 in VASP. The learned potential PET-MAD ranked its faces and endings, and with D3 chose the arrangement, and but for magnetic metals and some other magnets set the film's thinning and inner displacements and each slab's far face, which DFT holds as they are. r²SCAN+rVV10 in our DFT code (PAW, 480 eV, dipole correction) relaxed up to 6 Å on each side of the interface, and the same atoms of each slab alone, for up to three pairs of endings. The values are those of the pair with the highest work of separation less the cost of its two cuts, which is the potential's less what the bare slabs gain in DFT. Band edges are those of the unstrained bulk crystals in HSE06, plus any spin–orbit shift from r²SCAN in VASP, lined up by the atoms' potentials in each slab's middle, and followed to the interface along any field there.", "check_against_measurements": {"summary": "The barriers were compared with published measurements on 249 pairs, whatever face was measured and with a pair's two barriers related by its measured gap, and were 0.45 eV off for electrons and 0.53 for holes (root mean square), with the largest misses on wide gaps. Their differences between two substrates under one metal beat predicting none, though for electrons only narrowly without the gaps of over 5 eV, but those between two metals on one substrate didn't: they were 0.44 eV off against 0.38, though 70% of those measured at 0.2 eV or more had the right sign. The works were compared with those of 62 pairs, mostly from liquid drops on ceramics or glass and then raised by 28% (the median by which the solid metals' calculated surface energies exceed their liquids' measured surface tensions), and were 0.76 J/m² too high on average, most of all on nitrides, SiC and diamond, and their differences were worse than predicting none (1.04 against 0.54 J/m²). The dipole is unchecked. Where two metals' barriers were calculated to differ by 0.65 eV or more, the measured difference was typically a third of that, so a ranking of metals is the calculation's, and may not hold in real contacts. The 25 electron barriers that were calculated at 0.6 eV or less, with 1.5 eV or more for holes, were 0.5 eV too low on average. About a fifth of the library was added after this comparison: most of its magnets, ordered alloys and semimetals, every crystal of over 24 atoms, and those with Pr, Nd or a noble gas. Eleven electron barriers with those metals, seven of them Cr's, were then 0.77 eV off, or 0.43 without Cr on BN, which was 2.2 eV too low. Three more were stopped unfinished.", "properties": {"electron barrier": {"bar": "missed, with an error in a change of substrate of 0.63 eV, against a bar of 0.40 and 1.31 for predicting no change", "least_change_taken_as_resolved": "0.65 eV"}, "hole barrier": {"bar": "missed, with an error in a change of substrate of 0.80 eV, against a bar of 0.40 and 1.71 for predicting no change", "least_change_taken_as_resolved": "0.8 eV"}}, "failed": {"a barrier's change between two metals on one substrate": "an error of 0.44 eV, against a bar of 0.40 and 0.38 for predicting no change", "work of separation": "an error in a change of 1.04 J/m², against a bar of 0.45 and 0.54 for predicting no change"}}, "known_limit": "Against measurements of liquid metals on crystals with a gap, this method's works of separation did worse than predicting no change. They are those of ideal, clean faces, and can be many times the measured ones, above all on diamond, SiC and nitrides.", "warnings": ["Si₃Ge is a small ordered cell, which stands for a crystal whose mixed atoms are usually disordered. Its gap and band edges may differ from a random one's by a few tenths of an eV.", "Nothing tests how far the two crystals would react in time, or whether this interface could be grown. Other faces, endings or oxygen contents can give very different values."], "caution": "Some of these results are doubtful; see the notes after them.", "substrate": {"formula": "Si3Ge", "space_group": "P-4m2", "lattice_lengths_A": [3.868, 3.868, 5.496], "face": "(112)", "cells_in_the_ending": 1, "outer_planes_before_relaxing": "Si₃Ge, Si₃Ge at 2.0 Å", "on_the_relaxed_bare_face": "each element's outermost atom lies at a depth of 0.0 Å for Ge and 0.3 Å for Si", "hse06_gap_eV": 0.82, "r2scan_rvv10_gap_without_spin_orbit_coupling_eV": 0.47, "spin_orbit_coupling_included": true, "bare_ionisation_energy_eV": 5.25, "bare_electron_affinity_eV": 4.42}, "film": {"formula": "Co2AlSi2", "space_group": "P-3m1", "lattice_lengths_A": [3.884, 3.884, 4.58], "face": "(01-11)", "cells_in_the_ending": 1, "outer_planes_before_relaxing": "Si, Co at 0.4 Å, Al at 0.9 Å, Co at 1.3 Å", "on_the_relaxed_bare_face": "each element's outermost atom lies at a depth of 0.0 Å for Si, 0.2 Å for Co and 0.3 Å for Al", "note": "The lattice lengths are the unstrained crystal's, and the bare levels the strained film's.", "bare_work_function_eV": 4.61}, "fit": "4 cells of Co₂AlSi₂(01-11) on 2 of Si₃Ge(112), with [2-1-10] along [11-1], in 84.8 Å² and 204 atoms; the film is strained by −0.2% and −3.7% in the plane and +2.0% along its normal", "values": {"electron_barrier_eV": 0.56, "hole_barrier_eV": 0.26, "work_of_separation_J_per_m2": 2.59, "shortest_distance_across_A": 2.35, "interface_dipole_eV": -0.38}, "standard_errors": {}, "definitions": {"electron_barrier_eV": "The substrate's conduction edge less the Fermi level.", "hole_barrier_eV": "The Fermi level less the substrate's valence edge.", "work_of_separation_J_per_m2": "The energy to part the interface into two relaxed slabs, with the film still strained.", "shortest_distance_across_A": "The shortest distance between an atom of the substrate and one of the film.", "interface_dipole_eV": "How far joining raises the film's levels against the substrate's, from where a common vacuum level puts them."}, "search": ["the learned potential PET-MAD, with D3's dispersion, relaxed 32 placings, and has a work of separation of 2.69 J/m² for this one", "Si₃Ge ends, before relaxing and in one cell of its face, in Si₃Ge, Si₃Ge at 2.0 Å", "Co₂AlSi₂ ends, before relaxing and in one cell of its face, in Si, Co at 0.4 Å, Al at 0.9 Å, Co at 1.3 Å", "Si₃Ge's indices are on its ordered cell's axes, and its (112) is the (110) face of its parent diamond structure", "the far face of Si₃Ge, away from the interface, is capped with hydrogen, which the count of atoms includes"], "other_endings": [], "bonding": "shortest distance across 2.35 Å (Co–Si, the film's atom first); contacts within 1.17 times their covalent radii and 0.7 Å of both atoms' shortest: Co–Si 11.8 per nm² at 2.35–2.38 Å, Si–Si 7.1 per nm² at 2.41–2.52 Å, Co–Ge 2.4 per nm² at 2.46–2.47 Å, Si–Ge 2.4 per nm² at 2.48–2.49 Å", "structure": {"cell_A": [[0.0, 7.754, 0.0], [-10.941, 0.0, 0.0], [0.0, 0.0, 50.4]], "symbols": "Si Ge Si Si Si Ge Si Si Si Ge Si Si Si Ge Si Si Si Ge Si Si Si Ge Si Si Si Ge Si Si Si Ge Si Si Si Ge Si Si Si Ge Si Si Si Ge Si Si Si Ge Si Si H H H H Si Ge Si Si Si Ge Si Si Si Ge Si Si Si Ge Si Si Si Ge Si Si Si Ge Si Si Si Ge Si Si Si Ge Si Si Si Ge Si Si Si Ge Si Si Si Ge Si Si Si Ge Si Si H H H H Si Co Al Co Si Si Co Al Co Si Si Co Al Co Si Si Co Al Co Si Si Co Al Co Si Si Co Al Co Si Si Co Al Co Si Si Co Al Co Si Si Co Al Co Si Si Co Al Co Si Si Co Al Co Si Si Co Al Co Si Si Co Al Co Si Si Co Al Co Si Si Co Al Co Si Si Co Al Co Si Si Co Al Co Si Si Co Al Co Si Si Co Al Co Si Si Co Al Co Si", "substrate_atoms": 104, "positions_from_the_learned_potential_A": [[-4.06, 3.8, 8.24], [-2.75, 5.78, 8.25], [-2.75, 1.87, 8.27], [-4.12, 7.72, 8.27], [-1.36, 1.85, 10.16], [-5.46, 3.82, 10.17], [-5.47, 7.69, 10.18], [-1.37, 5.77, 10.19], [-4.1, 7.66, 12.09], [-2.74, 1.87, 12.11], [-2.73, 5.75, 12.11], [-4.1, 3.84, 12.13], [-1.37, 5.72, 14.03], [-5.47, 7.68, 14.05], [-5.47, 3.8, 14.05], [-1.37, 1.89, 14.06], [-4.1, 3.79, 15.96], [-2.74, 5.75, 15.98], [-2.74, 1.88, 15.98], [-4.1, 7.71, 16.0], [-1.37, 1.86, 17.9], [-5.47, 3.82, 17.92], [-5.47, 7.7, 17.92], [-1.37, 5.78, 17.94], [-4.1, 7.69, 19.84], [-2.74, 1.89, 19.86], [-2.74, 5.77, 19.86], [-4.1, 3.85, 19.88], [-1.37, 5.76, 21.78], [-5.47, 7.72, 21.8], [-5.47, 3.84, 21.8], [-1.37, 1.92, 21.82], [-4.1, 3.83, 23.72], [-2.74, 5.79, 23.74], [-2.74, 1.91, 23.74], [-4.1, 7.75, 23.76], [-1.37, 1.84, 25.68], [-5.48, 3.89, 25.65], [-5.49, 0.01, 25.64], [-1.38, 5.77, 25.74], [-4.11, 7.73, 27.52], [-2.72, 1.99, 27.67], [-2.74, 5.85, 27.69], [-4.15, 3.89, 27.6], [-1.75, 6.55, 29.83], [-5.52, 7.03, 29.32], [-5.48, 3.17, 29.4], [-1.76, 2.81, 29.87], [-4.94, 3.8, 7.03], [-1.85, 5.8, 7.01], [-1.89, 1.84, 7.04], [-4.99, 7.72, 7.06], [-9.53, 3.8, 8.24], [-8.22, 5.78, 8.25], [-8.22, 1.87, 8.27], [-9.59, 7.72, 8.27], [-6.83, 1.85, 10.16], [-10.94, 3.82, 10.17], [-0.0, 7.69, 10.18], [-6.84, 5.77, 10.19], [-9.57, 7.66, 12.09], [-8.21, 1.87, 12.11], [-8.2, 5.75, 12.11], [-9.57, 3.84, 12.13], [-6.84, 5.72, 14.03], [0.0, 7.68, 14.05], [0.0, 3.8, 14.05], [-6.84, 1.89, 14.06], [-9.57, 3.79, 15.96], [-8.21, 5.75, 15.98], [-8.21, 1.88, 15.98], [-9.57, 7.71, 16.0], [-6.84, 1.86, 17.9], [0.0, 3.82, 17.92], [0.0, 7.7, 17.92], [-6.84, 5.78, 17.94], [-9.57, 7.69, 19.84], [-8.21, 1.89, 19.86], [-8.21, 5.77, 19.86], [-9.57, 3.85, 19.88], [-6.84, 5.76, 21.78], [0.0, 7.72, 21.8], [0.0, 3.84, 21.8], [-6.84, 1.92, 21.82], [-9.57, 3.83, 23.72], [-8.21, 5.79, 23.74], [-8.21, 1.91, 23.74], [-9.57, 7.75, 23.76], [-6.84, 1.92, 25.68], [-0.02, 3.81, 25.64], [-0.01, 7.67, 25.64], [-6.85, 5.84, 25.74], [-9.58, 7.65, 27.53], [-8.22, 1.84, 27.66], [-8.19, 5.69, 27.69], [-9.62, 3.86, 27.59], [-7.24, 4.91, 29.85], [-0.05, 0.65, 29.31], [-0.01, 4.54, 29.4], [-7.21, 1.14, 29.85], [-10.41, 3.8, 7.03], [-7.32, 5.8, 7.01], [-7.36, 1.84, 7.04], [-10.46, 7.72, 7.06], [-9.08, 6.77, 43.39], [-10.25, 4.83, 43.12], [-0.67, 6.77, 42.99], [-1.75, 4.83, 42.22], [-8.5, 4.83, 41.8], [-10.84, 4.82, 40.88], [-1.18, 6.76, 40.47], [-2.4, 4.82, 39.97], [-9.11, 4.82, 39.47], [-10.4, 6.76, 39.09], [-1.78, 6.76, 38.13], [-8.55, 6.76, 37.72], [-9.78, 4.82, 37.23], [-0.07, 6.76, 36.73], [-1.36, 4.81, 36.32], [-9.16, 6.76, 35.38], [-10.46, 4.81, 34.96], [-0.76, 6.74, 34.49], [-1.98, 4.8, 33.98], [-8.72, 4.83, 33.6], [-0.1, 4.77, 32.68], [-1.43, 6.71, 32.22], [-2.6, 0.92, 31.61], [-9.34, 4.78, 31.14], [-10.5, 6.68, 31.03], [-3.61, 4.83, 43.39], [-4.78, 2.89, 43.12], [-6.14, 4.83, 42.99], [-7.22, 2.89, 42.22], [-3.03, 2.89, 41.8], [-5.37, 2.88, 40.88], [-6.65, 4.82, 40.47], [-7.87, 2.88, 39.97], [-3.64, 2.88, 39.47], [-4.93, 4.82, 39.09], [-7.25, 4.83, 38.13], [-3.08, 4.82, 37.72], [-4.31, 2.88, 37.23], [-5.54, 4.82, 36.73], [-6.83, 2.87, 36.32], [-3.69, 4.83, 35.38], [-4.99, 2.89, 34.96], [-6.23, 4.83, 34.49], [-7.45, 2.9, 33.98], [-3.25, 2.87, 33.6], [-5.57, 2.93, 32.68], [-6.92, 4.87, 32.22], [-8.08, 6.77, 31.62], [-3.87, 2.92, 31.14], [-5.03, 4.9, 31.05], [-9.08, 2.89, 43.39], [-10.25, 0.95, 43.12], [-0.67, 2.89, 42.99], [-1.75, 0.95, 42.22], [-8.5, 0.95, 41.8], [-10.84, 0.95, 40.88], [-1.18, 2.88, 40.47], [-2.4, 0.95, 39.97], [-9.11, 0.94, 39.47], [-10.4, 2.89, 39.09], [-1.78, 2.89, 38.13], [-8.55, 2.88, 37.72], [-9.78, 0.94, 37.23], [-0.07, 2.88, 36.73], [-1.36, 0.94, 36.32], [-9.16, 2.88, 35.38], [-10.46, 0.93, 34.96], [-0.76, 2.86, 34.49], [-1.98, 0.92, 33.97], [-8.72, 0.95, 33.59], [-0.1, 0.89, 32.68], [-1.44, 2.83, 32.22], [-2.62, 4.8, 31.66], [-9.32, 0.91, 31.16], [-10.5, 2.8, 31.04], [-3.61, 0.95, 43.39], [-4.78, 6.77, 43.12], [-6.14, 0.95, 42.99], [-7.22, 6.76, 42.22], [-3.03, 6.77, 41.8], [-5.37, 6.76, 40.88], [-6.65, 0.95, 40.47], [-7.87, 6.76, 39.97], [-3.64, 6.76, 39.47], [-4.93, 0.95, 39.09], [-7.25, 0.95, 38.13], [-3.08, 0.94, 37.72], [-4.31, 6.76, 37.23], [-5.54, 0.94, 36.73], [-6.83, 6.75, 36.32], [-3.69, 0.95, 35.38], [-4.99, 6.77, 34.96], [-6.23, 0.95, 34.49], [-7.45, 6.78, 33.97], [-3.25, 6.75, 33.59], [-5.57, 6.81, 32.68], [-6.9, 0.99, 32.22], [-8.09, 2.9, 31.65], [-3.86, 6.79, 31.16], [-5.02, 1.01, 31.04]], "relaxed_positions_A": [[-4.06, 3.8, 8.24], [-2.75, 5.78, 8.25], [-2.75, 1.87, 8.27], [-4.12, 7.72, 8.27], [-1.36, 1.85, 10.16], [-5.46, 3.82, 10.17], [-5.47, 7.69, 10.18], [-1.37, 5.77, 10.19], [-4.1, 7.66, 12.09], [-2.74, 1.87, 12.11], [-2.73, 5.75, 12.11], [-4.1, 3.84, 12.13], [-1.37, 5.72, 14.03], [-5.47, 7.68, 14.05], [-5.47, 3.8, 14.05], [-1.37, 1.89, 14.06], [-4.1, 3.79, 15.96], [-2.74, 5.75, 15.98], [-2.74, 1.88, 15.98], [-4.1, 7.71, 16.0], [-1.37, 1.86, 17.9], [-5.47, 3.82, 17.92], [-5.47, 7.7, 17.92], [-1.37, 5.78, 17.94], [-4.1, 7.69, 19.84], [-2.74, 1.89, 19.86], [-2.74, 5.77, 19.86], [-4.1, 3.85, 19.88], [-1.37, 5.76, 21.78], [-5.47, 7.72, 21.8], [-5.47, 3.84, 21.8], [-1.37, 1.92, 21.82], [-4.1, 3.83, 23.72], [-2.74, 5.79, 23.74], [-2.74, 1.91, 23.74], [-4.1, 7.75, 23.76], [-1.36, 1.85, 25.69], [-5.47, 3.89, 25.64], [-5.48, 0.02, 25.64], [-1.37, 5.77, 25.74], [-4.09, 7.78, 27.51], [-2.67, 2.03, 27.71], [-2.7, 5.9, 27.71], [-4.11, 3.94, 27.58], [-1.92, 6.76, 29.9], [-5.49, 7.06, 29.31], [-5.43, 3.23, 29.38], [-1.88, 2.98, 29.92], [-4.94, 3.8, 7.03], [-1.85, 5.8, 7.01], [-1.89, 1.84, 7.04], [-4.99, 7.72, 7.06], [-9.53, 3.8, 8.24], [-8.22, 5.78, 8.25], [-8.22, 1.87, 8.27], [-9.59, 7.72, 8.27], [-6.83, 1.85, 10.16], [-10.94, 3.82, 10.17], [-0.0, 7.69, 10.18], [-6.84, 5.77, 10.19], [-9.57, 7.66, 12.09], [-8.21, 1.87, 12.11], [-8.2, 5.75, 12.11], [-9.57, 3.84, 12.13], [-6.84, 5.72, 14.03], [0.0, 7.68, 14.05], [0.0, 3.8, 14.05], [-6.84, 1.89, 14.06], [-9.57, 3.79, 15.96], [-8.21, 5.75, 15.98], [-8.21, 1.88, 15.98], [-9.57, 7.71, 16.0], [-6.84, 1.86, 17.9], [0.0, 3.82, 17.92], [0.0, 7.7, 17.92], [-6.84, 5.78, 17.94], [-9.57, 7.69, 19.84], [-8.21, 1.89, 19.86], [-8.21, 5.77, 19.86], [-9.57, 3.85, 19.88], [-6.84, 5.76, 21.78], [0.0, 7.72, 21.8], [0.0, 3.84, 21.8], [-6.84, 1.92, 21.82], [-9.57, 3.83, 23.72], [-8.21, 5.79, 23.74], [-8.21, 1.91, 23.74], [-9.57, 7.75, 23.76], [-6.83, 1.93, 25.69], [-0.01, 3.8, 25.64], [0.0, 7.67, 25.65], [-6.84, 5.84, 25.74], [-9.55, 7.62, 27.52], [-8.16, 1.8, 27.71], [-8.15, 5.65, 27.72], [-9.59, 3.82, 27.57], [-7.36, 4.74, 29.9], [-0.02, 0.61, 29.3], [0.04, 4.49, 29.39], [-7.38, 0.91, 29.93], [-10.41, 3.8, 7.03], [-7.32, 5.8, 7.01], [-7.36, 1.84, 7.04], [-10.46, 7.72, 7.06], [-9.13, 6.77, 43.45], [-10.29, 4.83, 43.19], [-0.72, 6.77, 43.06], [-1.79, 4.83, 42.29], [-8.55, 4.83, 41.87], [-10.89, 4.83, 40.94], [-1.23, 6.76, 40.54], [-2.44, 4.83, 40.03], [-9.15, 4.82, 39.53], [-10.45, 6.77, 39.15], [-1.83, 6.77, 38.19], [-8.6, 6.76, 37.79], [-9.83, 4.82, 37.29], [-0.11, 6.76, 36.79], [-1.41, 4.82, 36.39], [-9.2, 6.75, 35.43], [-10.51, 4.81, 35.02], [-0.81, 6.75, 34.53], [-2.02, 4.81, 34.01], [-8.77, 4.82, 33.63], [-0.14, 4.77, 32.72], [-1.48, 6.75, 32.24], [-2.68, 0.99, 31.69], [-9.38, 4.7, 31.16], [-10.59, 6.59, 30.99], [-3.66, 4.83, 43.45], [-4.82, 2.89, 43.19], [-6.19, 4.83, 43.06], [-7.26, 2.89, 42.29], [-3.08, 2.89, 41.87], [-5.42, 2.89, 40.94], [-6.7, 4.83, 40.54], [-7.91, 2.89, 40.03], [-3.68, 2.89, 39.53], [-4.97, 4.83, 39.15], [-7.3, 4.83, 38.19], [-3.13, 4.82, 37.79], [-4.36, 2.88, 37.29], [-5.58, 4.82, 36.79], [-6.88, 2.88, 36.39], [-3.73, 4.83, 35.43], [-5.04, 2.89, 35.02], [-6.27, 4.83, 34.53], [-7.49, 2.89, 34.01], [-3.3, 2.88, 33.63], [-5.61, 2.93, 32.71], [-6.96, 4.83, 32.24], [-8.16, 6.71, 31.7], [-3.91, 3.0, 31.16], [-5.12, 4.98, 31.01], [-9.13, 2.89, 43.45], [-10.29, 0.95, 43.19], [-0.72, 2.89, 43.06], [-1.79, 0.95, 42.29], [-8.55, 0.95, 41.87], [-10.89, 0.95, 40.94], [-1.23, 2.89, 40.54], [-2.44, 0.95, 40.03], [-9.15, 0.95, 39.53], [-10.45, 2.89, 39.15], [-1.83, 2.89, 38.19], [-8.6, 2.88, 37.79], [-9.83, 0.94, 37.29], [-0.11, 2.88, 36.79], [-1.41, 0.94, 36.39], [-9.2, 2.87, 35.43], [-10.51, 0.94, 35.02], [-0.8, 2.87, 34.53], [-2.02, 0.93, 34.01], [-8.77, 0.94, 33.63], [-0.14, 0.89, 32.71], [-1.49, 2.87, 32.24], [-2.69, 4.86, 31.72], [-9.37, 0.83, 31.18], [-10.59, 2.73, 31.01], [-3.66, 0.96, 43.45], [-4.82, 6.77, 43.19], [-6.19, 0.95, 43.06], [-7.26, 6.77, 42.29], [-3.08, 6.77, 41.87], [-5.42, 6.76, 40.94], [-6.7, 0.95, 40.54], [-7.91, 6.76, 40.03], [-3.68, 6.76, 39.53], [-4.97, 0.95, 39.15], [-7.3, 0.95, 38.19], [-3.13, 0.95, 37.79], [-4.36, 6.76, 37.29], [-5.58, 0.94, 36.79], [-6.88, 6.75, 36.39], [-3.73, 0.95, 35.43], [-5.04, 6.77, 35.02], [-6.27, 0.95, 34.53], [-7.49, 6.77, 34.01], [-3.3, 6.77, 33.63], [-5.61, 6.81, 32.71], [-6.95, 0.95, 32.24], [-8.16, 2.84, 31.71], [-3.9, 6.87, 31.18], [-5.12, 1.11, 30.98]], "largest_force_eV_per_A": 0.032}, "notes_on_the_results": {"warnings": ["Alone, the slab of Si₃Ge has states deep in its gap, as a face that isn't fully reconstructed does. Its bare levels, the dipole and the work may therefore be far from a real surface's, and so may the line-up where the crystals hardly bond.", "The joined cell has rearranged, moving an atom of Si in Si₃Ge by 1.2 Å, and another search could end elsewhere."]}, "run_times": ["structure search with the learned potential PET-MAD and D3 (204 atoms): 377 s on 16 vCPUs (AMD EPYC).", "r²SCAN+rVV10 potentials and edges of a bulk crystal in our DFT code (4 atoms): 4 s on 16 vCPUs (AMD EPYC).", "HSE06 band edges of a bulk crystal in our DFT code (4 atoms): 7 s on 16 vCPUs (AMD EPYC).", "r²SCAN+rVV10 relaxation of a slab in our DFT code, 3 runs (100 to 204 atoms): 165 to 743 s each on 16 vCPUs (Intel Xeon).", "r²SCAN+rVV10 single point of a slab in our DFT code, 3 runs (100 to 204 atoms): 69 to 1,511 s each on 16 vCPUs (Intel Xeon)."]}